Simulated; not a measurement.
{"material": "Cmcm Sr₂Ta₂O₇(010) on P4mm BaTiO₃(110)", "family": "junctions of semiconductors and insulators", "design": {"substrate": "BaTiO3", "film": "Sr2Ta2O7", "fit": 1}, "method": "One abrupt interface between two stoichiometric slabs in vacuum, at 0 K, with the film strained to the substrate. Indices are on the axes of each space group's standard setting. Each crystal was relaxed beforehand in r²SCAN+rVV10 in VASP. The learned potential PET-MAD ranked its faces and endings, and with D3 chose the arrangement, and but for magnetic metals and some other magnets set the film's thinning and inner displacements and each slab's far face, which DFT holds as they are. r²SCAN+rVV10 in our DFT code (PAW, 480 eV, dipole correction) relaxed up to 6 Å on each side of the interface, and the same atoms of each slab alone, for up to three pairs of endings. The values are those of the pair with the highest work of separation less the cost of its two cuts, which is the potential's less what the bare slabs gain in DFT. Band edges are those of the unstrained bulk crystals in HSE06, plus any spin–orbit shift from r²SCAN in VASP, lined up by the atoms' potentials in each slab's middle, and followed to the interface along any field there.", "check_against_measurements": {"summary": "The valence offsets were compared with published measurements on 103 pairs, whatever face was measured, and the conduction offsets on 40, many of them derived from measured gaps. They were 0.91 and 0.93 eV off (root mean square). Half of the valence offsets were within 0.38 eV, but 19 missed by over 1 eV, and the worst by 3.9 eV. Sorted afterwards, those with a face that is said to be made neutral by a partly filled plane, or with a warning of a field, did no better than predicting no change, and those with a gap of over 6 eV were about 1.2 eV off. The work and the dipole are unchecked. About a fifth of the library was added after this comparison: most of its magnets, ordered alloys and semimetals, every crystal of over 24 atoms, and those with Pr, Nd or a noble gas.", "properties": {"valence offset": {"bar": "missed, with a mean error in a change of 0.92 eV, against a bar of 0.35 and 1.76 for predicting no change", "least_change_taken_as_resolved": "0.95 eV"}, "conduction offset": {"bar": "missed, with a mean error in a change of 0.70 eV, against a bar of 0.35 and 1.42 for predicting no change", "least_change_taken_as_resolved": "0.95 eV"}}}, "known_limit": "Our DFT code often warns that a k-mesh, which is shifted off Γ, lacks the crystal's symmetry. For 107 bulk crystals with that warning, the HSE06 gaps were within 0.1 eV of VASP's. Its effect on the slabs is untested.", "warnings": ["Nothing tests how far the two crystals would react in time, or whether this interface could be grown. Other faces, endings or oxygen contents can give very different values."], "caution": "Some of these results are doubtful; see the notes after them.", "substrate": {"formula": "BaTiO3", "space_group": "P4mm", "lattice_lengths_A": [3.976, 3.976, 4.038], "face": "(110)", "cells_in_the_ending": 1, "outer_planes_before_relaxing": "O, BaTiO at 1.4 Å, O₂ at 2.8 Å (the cut goes through a plane of O₂, and leaves it partly filled, with O)", "on_the_relaxed_bare_face": "each element's outermost atom lies at a depth of 0.0 Å for O, 1.0 Å for Ba and 1.2 Å for Ti", "hse06_gap_eV": 3.28, "r2scan_rvv10_gap_without_spin_orbit_coupling_eV": 2.21, "spin_orbit_coupling_included": true, "bare_ionisation_energy_eV": 6.91, "bare_electron_affinity_eV": 3.62}, "film": {"formula": "Sr2Ta2O7", "space_group": "Cmcm", "lattice_lengths_A": [3.955, 27.185, 5.689], "face": "(010)", "cells_in_the_ending": 1, "outer_planes_before_relaxing": "SrO₂, TaO at 1.6 Å", "on_the_relaxed_bare_face": "each element's outermost atom lies at a depth of 0.0 Å for O, 0.5 Å for Sr and 1.2 Å for Ta", "note": "The lattice lengths are the unstrained crystal's, and the bare levels the strained film's.", "hse06_gap_eV": 4.36, "r2scan_rvv10_gap_without_spin_orbit_coupling_eV": 3.43, "spin_orbit_coupling_included": true, "bare_ionisation_energy_eV": 7.44, "bare_electron_affinity_eV": 3.09}, "fit": "1 cell of Sr₂Ta₂O₇(010) on 1 of BaTiO₃(110), with [100] along [001], in 22.7 Å² and 79 atoms; the film is strained by +2.1% and −1.2% in the plane and −0.2% along its normal", "values": {"valence_offset_eV": -0.97, "conduction_offset_eV": 0.1, "work_of_separation_J_per_m2": 1.07, "shortest_distance_across_A": 2.37, "interface_dipole_eV": -0.43, "alignment": "between types I and II, as the two conduction edges are nearly level"}, "standard_errors": {}, "definitions": {"valence_offset_eV": "The film's valence edge less the substrate's.", "conduction_offset_eV": "The film's conduction edge less the substrate's.", "work_of_separation_J_per_m2": "The energy to part the interface into two relaxed slabs, with the film still strained.", "shortest_distance_across_A": "The shortest distance between an atom of the substrate and one of the film.", "interface_dipole_eV": "How far joining raises the film's levels against the substrate's, from where a common vacuum level puts them."}, "search": ["the learned potential PET-MAD, with D3's dispersion, relaxed 32 placings, and has a work of separation of 1.15 J/m² for this one", "BaTiO₃ ends, before relaxing and in one cell of its face, in O, BaTiO at 1.4 Å, O₂ at 2.8 Å (the cut goes through a plane of O₂, and leaves it partly filled, with O)", "Sr₂Ta₂O₇ ends, before relaxing and in one cell of its face, in SrO₂, TaO at 1.6 Å"], "other_endings": [], "bonding": "shortest distance across 2.37 Å (Sr–O, the film's atom first); contacts within 1.17 times their covalent radii and 0.7 Å of both atoms' shortest: Sr–O 4.4 per nm² at 2.37 Å, O–Ba 8.8 per nm² at 3.01 Å", "structure": {"cell_A": [[4.038, 0.0, 0.0], [0.0, 5.623, 0.0], [0.0, 0.0, 60.48]], "symbols": "O Ba Ti O O O Ba Ti O O O Ba Ti O O O Ba Ti O O O Ba Ti O O O Ba Ti O O O Ba Ti O O Sr O O Ta O O O Ta Sr O O O O Sr Ta O O O Ta O O Sr Sr O O Ta O O O Ta Sr O O O O Sr Ta O O O Ta O O Sr", "substrate_atoms": 35, "positions_from_the_learned_potential_A": [[1.97, 1.4, 7.31], [4.04, 5.62, 8.33], [2.06, 2.59, 8.57], [3.96, 2.93, 8.49], [1.96, 4.35, 9.81], [1.98, 1.46, 9.98], [0.02, 2.79, 11.33], [2.1, 5.54, 11.28], [3.95, 5.61, 11.28], [1.97, 1.41, 12.71], [1.97, 4.22, 12.71], [0.01, 0.0, 14.11], [2.09, 2.81, 14.11], [3.95, 2.81, 14.11], [1.97, 4.22, 15.52], [1.97, 1.41, 15.52], [0.01, 2.81, 16.92], [2.09, 0.0, 16.92], [3.95, 0.0, 16.92], [1.97, 1.41, 18.33], [1.97, 4.22, 18.33], [0.01, 0.0, 19.74], [2.09, 2.81, 19.74], [3.95, 2.81, 19.74], [1.97, 4.24, 21.19], [1.97, 1.45, 21.1], [0.02, 2.81, 22.48], [2.12, 5.58, 22.6], [3.93, 0.02, 22.55], [1.98, 1.52, 23.83], [1.93, 4.44, 24.11], [4.02, 0.09, 25.9], [2.1, 2.73, 25.14], [3.94, 2.97, 25.24], [1.95, 1.66, 26.58], [3.95, 5.05, 52.71], [1.93, 0.8, 53.16], [1.94, 3.67, 53.17], [1.94, 2.24, 52.05], [3.95, 2.24, 51.73], [1.93, 0.88, 50.33], [1.93, 3.62, 50.33], [1.95, 5.06, 49.1], [3.96, 2.25, 49.12], [3.95, 5.06, 48.91], [1.93, 0.84, 47.62], [1.93, 3.65, 47.62], [3.95, 2.25, 46.33], [3.95, 5.06, 46.14], [1.93, 2.25, 46.14], [1.93, 0.8, 44.91], [1.93, 3.69, 44.91], [3.95, 5.06, 43.53], [1.93, 5.06, 43.27], [1.93, 0.78, 41.99], [1.93, 3.71, 42.0], [3.95, 2.24, 41.86], [1.93, 5.05, 39.81], [3.95, 0.9, 39.68], [3.95, 3.59, 39.68], [3.95, 2.24, 38.4], [1.93, 2.25, 38.14], [3.95, 0.88, 36.76], [3.95, 3.61, 36.76], [3.95, 5.06, 35.53], [1.93, 2.25, 35.53], [1.93, 5.06, 35.34], [3.95, 0.84, 34.05], [3.95, 3.65, 34.05], [1.93, 2.26, 32.74], [1.94, 5.06, 32.58], [3.97, 2.25, 32.57], [3.95, 0.7, 31.46], [3.95, 3.59, 31.22], [1.94, 5.07, 29.96], [3.95, 5.17, 29.67], [3.96, 1.08, 28.69], [3.95, 3.96, 28.28], [1.94, 2.48, 28.82]], "relaxed_positions_A": [[1.97, 1.4, 7.31], [4.04, 5.62, 8.33], [2.06, 2.59, 8.57], [3.96, 2.93, 8.49], [1.96, 4.35, 9.81], [1.98, 1.46, 9.98], [0.02, 2.79, 11.33], [2.1, 5.54, 11.28], [3.95, 5.61, 11.28], [1.97, 1.41, 12.71], [1.97, 4.22, 12.71], [0.01, 0.0, 14.11], [2.09, 2.81, 14.11], [3.95, 2.81, 14.11], [1.97, 4.22, 15.52], [1.97, 1.41, 15.52], [0.01, 2.81, 16.92], [2.09, 0.0, 16.92], [3.95, 0.0, 16.92], [1.97, 1.41, 18.33], [1.97, 4.22, 18.33], [0.01, 0.0, 19.74], [2.09, 2.81, 19.74], [3.95, 2.81, 19.74], [1.98, 4.24, 21.19], [1.97, 1.45, 21.11], [0.02, 2.83, 22.49], [2.11, 5.59, 22.59], [3.93, 0.03, 22.56], [1.98, 1.53, 23.83], [1.93, 4.46, 24.12], [4.02, 0.1, 25.85], [2.09, 2.74, 25.14], [3.94, 2.97, 25.23], [1.94, 1.65, 26.57], [3.96, 5.04, 52.72], [1.94, 0.79, 53.17], [1.94, 3.67, 53.18], [1.94, 2.23, 52.06], [3.96, 2.24, 51.74], [1.94, 0.87, 50.34], [1.93, 3.61, 50.34], [1.95, 5.05, 49.11], [3.97, 2.24, 49.13], [3.96, 5.05, 48.92], [1.93, 0.84, 47.63], [1.94, 3.65, 47.63], [3.96, 2.24, 46.34], [3.96, 5.05, 46.15], [1.94, 2.24, 46.15], [1.94, 0.79, 44.92], [1.94, 3.69, 44.92], [3.96, 5.05, 43.54], [1.94, 5.05, 43.28], [1.94, 0.77, 42.0], [1.94, 3.7, 42.01], [3.96, 2.24, 41.87], [1.94, 5.05, 39.82], [3.96, 0.89, 39.69], [3.96, 3.59, 39.69], [3.96, 2.24, 38.41], [1.94, 2.24, 38.15], [3.96, 0.88, 36.77], [3.95, 3.6, 36.77], [3.96, 5.05, 35.54], [1.94, 2.24, 35.54], [1.94, 5.05, 35.35], [3.95, 0.84, 34.06], [3.96, 3.65, 34.06], [1.94, 2.26, 32.75], [1.94, 5.05, 32.58], [3.96, 2.24, 32.57], [3.96, 0.69, 31.46], [3.96, 3.59, 31.24], [1.94, 5.05, 29.97], [3.96, 5.15, 29.67], [3.96, 1.06, 28.7], [3.96, 3.95, 28.28], [1.94, 2.46, 28.81]], "largest_force_eV_per_A": 0.032}, "notes_on_the_results": {"warnings": ["BaTiO₃'s bare levels, and so the dipole, are those of its partly filled plane, and may be far from a real surface's. So may the line-up, where the crystals hardly bond."]}, "run_times": ["structure search with the learned potential PET-MAD and D3 (79 atoms): 151 s on 16 vCPUs (Intel Xeon).", "r²SCAN+rVV10 potentials and edges of a bulk crystal in our DFT code, 2 runs (5 to 22 atoms): 7 s each on 16 vCPUs (AMD EPYC, Intel Xeon).", "HSE06 band edges of a bulk crystal in our DFT code (5 atoms): 14 s on 16 vCPUs (Intel Xeon).", "HSE06 band edges of a bulk crystal in our DFT code (22 atoms): 16 s on 60 vCPUs (Intel Xeon).", "r²SCAN+rVV10 relaxation of a slab in our DFT code, 3 runs (35 to 79 atoms): 63 to 239 s each on 16 vCPUs (AMD EPYC).", "r²SCAN+rVV10 single point of a slab in our DFT code, 3 runs (35 to 79 atoms): 25 to 92 s each on 16 vCPUs (AMD EPYC)."]}